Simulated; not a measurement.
{"formula": "Y6PdTe5", "space_group": "C2/m", "property": "plasma frequency and Fermi velocity", "method": {"name": "r²SCAN+rVV10", "program": "The DFT code and BoltzTraP2 26.3.1", "known_error": "In our tests on 28 metals, its plasma frequencies missed the measured ones by 13% in the median and were mostly too high, most of all in the magnets Fe and FeSn, at 1.7 and 2.6 times the measured."}, "notes": ["BoltzTraP2 interpolated the bands from 3681 irreducible k-points. The sums over the Fermi surface are at 300 K, without spin–orbit coupling. The plasma frequency is Drude's, unscreened. All electrons are taken to have one mean free path λ, which isn't calculated. Correlations that make electrons heavier are left out."], "values": {"plasma_frequency_eV": 1.55, "rms_fermi_velocity_1e5_m_per_s": 2.88, "resistivity_times_mean_free_path_1e-16_ohm_m2": 63.4, "lowest_plasma_frequency_eV": 1.43, "highest_plasma_frequency_eV": 1.74, "resistivity_times_mean_free_path_along_best_axis_1e-16_ohm_m2": 49.2, "resistivity_times_mean_free_path_along_worst_axis_1e-16_ohm_m2": 74.7}, "structure": {"cell": {"a": 7.517, "b": 12.996, "c": 7.482, "beta": 109.63}, "sites": [["Pd", "2a", 0, 0, 0], ["Y", "4i", 0.224, 0, 0.7608], ["Y", "8j", 0.2256, 0.1518, 0.2271], ["Te", "2d", 0, 0.5, 0.5], ["Te", "4g", 0, 0.3359, 0], ["Te", "4h", 0, 0.1801, 0.5]], "relaxed_in": "r²SCAN+rVV10", "starting_structure": "a guess, made by putting other elements into a known structure and scaling its cell"}, "ground_state": {"method": "r²SCAN+rVV10", "program": "dft", "energy_above_hull_meV_per_atom": 0, "magnetic_order": "none"}, "notes_on_the_results": {"notes": ["The plasma frequency is 1.74 eV at 13° from [101], 1.45 along b and 1.43 at 13° from [10−1], with a root mean square of 1.55. On their own k-mesh, these sums have 0.32 states per eV and atom at the Fermi level.", "The resistivity times λ is 49.2 × 10⁻¹⁶ Ω m² at 5° from [101], 73.5 at 5° from [10−1] and 74.7 along b, with a harmonic mean of 63.4."]}, "run_times": {"this_property": ["r²SCAN+rVV10 single point with band energies, 11 runs (12 atoms, 135 k-points): from 16 s (bands at 76 k-points) to 1.7 min (bands at 1,241 k-points) on 16 vCPUs, summing to 8.4 min.", "BoltzTraP2, band interpolation and Boltzmann transport, 4 runs (12 atoms, 6 bands): from 2 s (76 irreducible k-points) to 6 s (1,241 irreducible k-points) on 4 vCPUs (AMD EPYC), summing to 14 s.", "BoltzTraP2, band interpolation and Boltzmann transport (12 atoms, 6 bands, 3,681 irreducible k-points): 33 s on 32 vCPUs (AMD EPYC).", "Together these used 2.5 vCPU-hours."]}}